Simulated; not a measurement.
{"material": "Cmc2₁ Mg₂PN₃(100) on Pnma YScO₃(110)", "family": "junctions of semiconductors and insulators", "design": {"substrate": "YScO3", "film": "Mg2PN3", "fit": 1}, "method": "One abrupt interface between two stoichiometric slabs in vacuum, at 0 K, with the film strained to the substrate. Each crystal was relaxed beforehand in r²SCAN+rVV10 in VASP. The learned potential PET-MAD ranked its faces and endings, and with D3 chose the arrangement, and but for a ferromagnet set the film's thinning and inner displacements and each slab's far face, which DFT holds as they are. r²SCAN+rVV10 in our DFT code (PAW, 480 eV, dipole correction) relaxed up to 6 Å on each side of the interface, and the same atoms of each slab alone, for up to three pairs of endings. The values are those of the pair with the highest work of separation less what its two cuts cost in the potential. Band edges are those of the unstrained bulk crystals in HSE06, plus any spin–orbit shift from r²SCAN in VASP, lined up by the atoms' potentials in each slab's middle, and followed to the interface along any field there.", "check_against_measurements": {"summary": "The valence offsets were compared with published measurements on 103 pairs, whatever face was measured, and the conduction offsets on 40, many of them derived from measured gaps. They were 0.91 and 0.93 eV off (root mean square). Half of the valence offsets were within 0.38 eV, but 19 missed by over 1 eV, and the worst by 3.9 eV. Sorted afterwards, those with a face that is said to be made neutral by a partly filled plane, or with a warning of a field, did no better than predicting no change, and those with a gap of over 6 eV were about 1.2 eV off. The work and the dipole are unchecked. About a fifth of the library was added after this comparison: most of its magnets, ordered alloys and semimetals, every crystal of over 24 atoms, and those with Pr, Nd or a noble gas.", "properties": {"valence offset": {"bar": "missed, with a mean error in a change of 0.92 eV, against a bar of 0.35 and 1.76 for predicting no change", "least_change_taken_as_resolved": "0.95 eV"}, "conduction offset": {"bar": "missed, with a mean error in a change of 0.70 eV, against a bar of 0.35 and 1.42 for predicting no change", "least_change_taken_as_resolved": "0.95 eV"}}}, "warnings": ["Nothing tests whether the two crystals would react, or whether this interface could be grown. Other faces, endings or oxygen contents can give very different values."], "caution": "Some of these results are doubtful; see the notes after them.", "substrate": {"formula": "YScO3", "space_group": "Pnma", "lattice_lengths_A": [5.715, 7.888, 5.417], "face": "(110)", "cells_in_the_ending": 1, "outer_planes_before_relaxing": "O₂, YO at 0.7 Å, Sc₂ at 1.4 Å, YO at 2.1 Å", "hse06_gap_eV": 6.3, "spin_orbit_coupling_included": true, "bare_ionisation_energy_eV": 7.58, "bare_electron_affinity_eV": 1.27}, "film": {"formula": "Mg2PN3", "space_group": "Cmc2_1", "lattice_lengths_A": [9.699, 5.637, 4.687], "face": "(100)", "cells_in_the_ending": 1, "outer_planes_before_relaxing": "Mg₂N₂, P₂N₂ at 1.6 Å, Mg₂N₂ at 3.1 Å", "hse06_gap_eV": 5.15, "spin_orbit_coupling_included": false, "bare_ionisation_energy_eV": 4.36, "bare_electron_affinity_eV": -0.79}, "fit": "2 cells of Mg₂PN₃(100) on 1 of YScO₃(110), with [010] along [001], in 52.8 Å² and 176 atoms; the film is strained by +3.9% and −3.9% in the plane and +0.3% along its normal", "values": {"valence_offset_eV": 2.08, "conduction_offset_eV": 0.93, "work_of_separation_J_per_m2": 2.01, "shortest_distance_across_A": 1.9, "interface_dipole_eV": -1.14, "alignment": "staggered (type II), with the lower conduction edge in YScO₃ and the higher valence edge in Mg₂PN₃"}, "standard_errors": {"work_of_separation_J_per_m2": 0.07, "valence_offset_eV": 0.19, "conduction_offset_eV": 0.19, "interface_dipole_eV": 0.67, "shortest_distance_across_A": 0.01}, "definitions": {"valence_offset_eV": "The film's valence edge less the substrate's.", "conduction_offset_eV": "The film's conduction edge less the substrate's.", "work_of_separation_J_per_m2": "The energy to part the interface into two relaxed slabs, with the film still strained.", "shortest_distance_across_A": "The shortest distance between an atom of the substrate and one of the film.", "interface_dipole_eV": "How far joining raises the film's levels against the substrate's, from where a common vacuum level puts them.", "standard_errors": "Rough allowances for tied endings, a field in a slab or charge in r²SCAN's bands. They aren't statistical, and leave out the method's own error."}, "search": ["the learned potential PET-MAD, with D3's dispersion, relaxed 32 placings of 2 pairs of endings, and has a work of separation of 2.16 J/m² for this one", "YScO₃ ends, before relaxing and in one cell of its face, in O₂, YO at 0.7 Å, Sc₂ at 1.4 Å, YO at 2.1 Å", "Mg₂PN₃ ends, before relaxing and in one cell of its face, in Mg₂N₂, P₂N₂ at 1.6 Å, Mg₂N₂ at 3.1 Å"], "other_endings": ["in the same DFT with YScO₃ ending in Y, O₂ at 0.5 Å, O at 0.9 Å, Sc₂ at 1.5 Å, which ranks 0.04 J/m² behind: valence offset +1.70 eV, conduction offset +0.55 eV, dipole +0.20 eV and work of separation 1.87 J/m²", "another pair of endings ties with the first, in this ranking or in the potential's alone, so its values could have come first"], "bonding": "shortest distance across 1.90 Å (Mg–O, the film's atom first); contacts within 1.17 times their covalent radii and 0.7 Å of both atoms' shortest: Mg–O 7.6 per nm² at 1.90–2.12 Å, N–Y 1.9 per nm² at 2.27 Å, N–Sc 1.9 per nm² at 2.48 Å", "structure": {"cell_A": [[5.417, 0.0, 0.0], [0.0, 9.741, 0.0], [0.0, 0.0, 51.2]], "symbols": "O O Y O Sc Sc O Y O O O O Y O Sc Sc O Y O O O O Y O Sc Sc O Y O O O O Y O Sc Sc O Y O O O O Y O Sc Sc O Y O O O O Y O Sc Sc O Y O O O O Y O Sc Sc O Y O O O O Y O Sc Sc O Y O O Mg Mg N N P P N N N N Mg Mg Mg Mg N N P P N N N N Mg Mg Mg Mg N N P P N N N N Mg Mg Mg Mg N N P P N N N N Mg Mg Mg Mg N N P P N N N N Mg Mg Mg Mg N N P P N N N N Mg Mg Mg Mg N N P P N N N N Mg Mg Mg Mg N N P P N N N N Mg Mg", "substrate_atoms": 80, "positions_from_the_learned_potential_A": [[0.7, 5.64, 6.9], [3.44, 7.28, 7.43], [2.66, 5.24, 7.46], [3.9, 3.23, 7.61], [2.57, 2.07, 8.42], [5.25, 6.8, 8.15], [1.34, 0.5, 8.64], [2.68, 8.5, 9.13], [1.79, 3.79, 9.12], [4.27, 5.47, 9.38], [1.55, 6.61, 9.48], [4.78, 8.32, 9.64], [5.09, 3.46, 9.54], [3.81, 1.44, 9.85], [0.12, 0.33, 10.4], [2.6, 5.18, 10.58], [1.7, 8.98, 11.14], [0.08, 7.03, 11.37], [0.75, 2.13, 11.29], [3.72, 3.71, 11.58], [1.01, 5.01, 11.81], [3.38, 6.6, 11.92], [2.85, 1.66, 11.96], [4.4, 9.49, 12.21], [2.71, 8.38, 12.81], [0.0, 3.51, 12.81], [1.03, 7.31, 13.39], [2.61, 5.32, 13.68], [2.01, 0.43, 13.71], [4.39, 2.05, 13.92], [1.68, 3.3, 14.02], [4.71, 4.92, 14.23], [5.31, 0.02, 14.27], [3.73, 7.78, 14.55], [0.0, 6.71, 15.13], [2.71, 1.84, 15.13], [1.68, 5.63, 15.71], [0.1, 3.65, 15.99], [0.7, 8.49, 16.02], [3.73, 0.37, 16.24], [1.03, 1.62, 16.33], [3.41, 3.24, 16.55], [2.81, 8.09, 16.58], [4.39, 6.11, 16.86], [2.71, 5.03, 17.44], [0.0, 0.16, 17.44], [1.03, 3.95, 18.02], [2.61, 1.97, 18.3], [2.01, 6.82, 18.33], [4.39, 8.44, 18.55], [1.68, 9.68, 18.65], [4.71, 1.56, 18.86], [5.31, 6.41, 18.89], [3.73, 4.43, 19.18], [0.0, 3.35, 19.76], [2.71, 8.22, 19.76], [1.7, 2.25, 20.39], [0.09, 0.34, 20.66], [0.68, 5.13, 20.62], [3.73, 6.77, 20.81], [1.04, 8.05, 20.98], [3.4, 9.61, 21.34], [2.81, 4.75, 21.19], [4.43, 2.64, 21.44], [2.75, 1.68, 22.1], [5.39, 6.56, 21.97], [0.96, 0.82, 22.79], [2.59, 8.14, 23.05], [2.17, 3.44, 22.91], [4.35, 5.05, 23.0], [1.64, 6.19, 23.12], [4.75, 8.1, 23.35], [0.06, 3.15, 23.37], [4.04, 1.64, 24.34], [5.32, 0.03, 24.33], [2.78, 4.81, 24.4], [1.41, 8.63, 24.85], [0.21, 6.6, 25.0], [0.85, 4.43, 25.05], [3.47, 6.51, 25.09], [4.1, 8.7, 44.3], [0.5, 6.26, 44.3], [3.95, 6.65, 44.21], [0.65, 9.08, 44.2], [1.4, 8.73, 42.83], [3.2, 1.42, 42.83], [1.68, 7.03, 42.8], [2.92, 9.46, 42.81], [0.66, 9.09, 41.43], [3.95, 6.66, 41.44], [0.53, 6.32, 41.2], [4.08, 8.75, 41.2], [1.37, 8.75, 39.53], [3.23, 6.32, 39.54], [1.24, 6.67, 39.3], [3.36, 9.09, 39.31], [4.12, 8.72, 37.94], [0.47, 1.42, 37.94], [4.38, 7.02, 37.94], [0.22, 9.46, 37.94], [3.37, 9.09, 36.57], [1.24, 6.67, 36.57], [3.23, 6.33, 36.34], [1.37, 8.75, 36.34], [4.08, 8.75, 34.67], [0.52, 6.32, 34.67], [3.95, 6.67, 34.44], [0.66, 9.09, 34.44], [1.41, 8.72, 33.07], [3.18, 1.42, 33.07], [1.67, 7.02, 33.07], [2.93, 9.46, 33.07], [0.66, 9.09, 31.7], [3.95, 6.67, 31.71], [0.5, 6.29, 31.54], [4.08, 8.79, 31.43], [1.43, 8.65, 29.86], [3.24, 6.26, 29.86], [1.23, 6.55, 29.68], [3.35, 9.17, 29.52], [4.21, 8.79, 28.19], [0.54, 1.38, 28.19], [4.36, 7.05, 28.33], [0.32, 9.46, 28.38], [3.7, 9.19, 26.73], [1.2, 6.89, 27.03], [3.08, 6.28, 26.92], [1.66, 8.96, 26.76], [4.1, 3.83, 44.3], [0.5, 1.39, 44.3], [3.95, 1.78, 44.21], [0.65, 4.21, 44.2], [1.4, 3.86, 42.83], [3.2, 6.29, 42.83], [1.68, 2.16, 42.8], [2.92, 4.59, 42.81], [0.66, 4.22, 41.43], [3.95, 1.79, 41.44], [0.53, 1.45, 41.2], [4.08, 3.88, 41.2], [1.37, 3.88, 39.53], [3.23, 1.45, 39.54], [1.24, 1.8, 39.3], [3.36, 4.21, 39.31], [4.12, 3.85, 37.94], [0.47, 6.29, 37.94], [4.38, 2.15, 37.94], [0.22, 4.59, 37.94], [3.37, 4.22, 36.57], [1.24, 1.8, 36.57], [3.23, 1.46, 36.34], [1.37, 3.88, 36.34], [4.08, 3.88, 34.67], [0.52, 1.45, 34.67], [3.95, 1.8, 34.44], [0.66, 4.21, 34.44], [1.41, 3.85, 33.07], [3.18, 6.29, 33.07], [1.67, 2.15, 33.07], [2.93, 4.59, 33.07], [0.66, 4.22, 31.7], [3.95, 1.8, 31.71], [0.54, 1.46, 31.43], [4.08, 3.86, 31.47], [1.35, 3.97, 29.78], [3.24, 1.52, 29.72], [1.24, 1.91, 29.54], [3.38, 4.18, 29.54], [4.1, 3.82, 28.13], [0.44, 6.32, 28.29], [4.44, 2.16, 28.07], [0.18, 4.63, 28.14], [3.26, 4.16, 26.78], [1.32, 1.54, 26.77], [3.38, 1.51, 26.32], [1.28, 3.61, 26.73]], "relaxed_positions_A": [[0.7, 5.64, 6.9], [3.44, 7.28, 7.43], [2.66, 5.24, 7.46], [3.9, 3.23, 7.61], [2.57, 2.07, 8.42], [5.25, 6.8, 8.15], [1.34, 0.5, 8.64], [2.68, 8.5, 9.13], [1.79, 3.79, 9.12], [4.27, 5.47, 9.38], [1.55, 6.61, 9.48], [4.78, 8.32, 9.64], [5.09, 3.46, 9.54], [3.81, 1.44, 9.85], [0.12, 0.33, 10.4], [2.6, 5.18, 10.58], [1.7, 8.98, 11.14], [0.08, 7.03, 11.37], [0.75, 2.13, 11.29], [3.72, 3.71, 11.58], [1.01, 5.01, 11.81], [3.38, 6.6, 11.92], [2.85, 1.66, 11.96], [4.4, 9.49, 12.21], [2.71, 8.38, 12.81], [0.0, 3.51, 12.81], [1.03, 7.31, 13.39], [2.61, 5.32, 13.68], [2.01, 0.43, 13.71], [4.39, 2.05, 13.92], [1.68, 3.3, 14.02], [4.71, 4.92, 14.23], [5.31, 0.02, 14.27], [3.73, 7.78, 14.55], [0.0, 6.71, 15.13], [2.71, 1.84, 15.13], [1.68, 5.63, 15.71], [0.1, 3.65, 15.99], [0.7, 8.49, 16.02], [3.73, 0.37, 16.24], [1.03, 1.62, 16.33], [3.41, 3.24, 16.55], [2.81, 8.09, 16.58], [4.39, 6.11, 16.86], [2.71, 5.03, 17.44], [0.0, 0.16, 17.44], [1.03, 3.95, 18.02], [2.61, 1.97, 18.3], [2.01, 6.82, 18.33], [4.39, 8.44, 18.55], [1.68, 9.68, 18.65], [4.71, 1.56, 18.86], [5.31, 6.41, 18.89], [3.73, 4.43, 19.18], [0.0, 3.35, 19.76], [2.71, 8.22, 19.76], [1.7, 2.25, 20.38], [0.09, 0.34, 20.68], [0.69, 5.13, 20.61], [3.73, 6.76, 20.8], [1.02, 8.04, 20.95], [3.4, 9.61, 21.33], [2.8, 4.74, 21.2], [4.44, 2.64, 21.43], [2.76, 1.67, 22.13], [5.39, 6.56, 21.96], [0.95, 0.83, 22.8], [2.6, 8.12, 23.07], [2.16, 3.44, 22.91], [4.35, 5.04, 22.99], [1.64, 6.18, 23.1], [4.77, 8.1, 23.33], [0.06, 3.14, 23.38], [4.0, 1.61, 24.29], [5.31, 0.03, 24.34], [2.78, 4.8, 24.4], [1.4, 8.62, 24.84], [0.2, 6.6, 24.99], [0.84, 4.43, 25.04], [3.45, 6.53, 25.05], [4.1, 8.71, 44.29], [0.5, 6.28, 44.29], [3.95, 6.66, 44.2], [0.65, 9.1, 44.19], [1.4, 8.74, 42.82], [3.2, 1.43, 42.82], [1.68, 7.04, 42.8], [2.92, 9.48, 42.8], [0.66, 9.11, 41.42], [3.94, 6.67, 41.43], [0.53, 6.34, 41.19], [4.07, 8.77, 41.19], [1.37, 8.77, 39.52], [3.22, 6.34, 39.53], [1.23, 6.68, 39.29], [3.36, 9.1, 39.3], [4.12, 8.74, 37.93], [0.47, 1.43, 37.93], [4.37, 7.03, 37.93], [0.21, 9.48, 37.93], [3.36, 9.1, 36.56], [1.23, 6.68, 36.56], [3.23, 6.34, 36.33], [1.37, 8.77, 36.33], [4.07, 8.77, 34.66], [0.52, 6.34, 34.66], [3.94, 6.68, 34.43], [0.65, 9.1, 34.43], [1.41, 8.74, 33.06], [3.18, 1.43, 33.06], [1.66, 7.03, 33.06], [2.92, 9.48, 33.06], [0.65, 9.1, 31.69], [3.94, 6.68, 31.7], [0.49, 6.3, 31.53], [4.07, 8.8, 31.42], [1.42, 8.66, 29.85], [3.23, 6.27, 29.85], [1.22, 6.56, 29.66], [3.34, 9.17, 29.49], [4.22, 8.79, 28.17], [0.53, 1.38, 28.17], [4.35, 7.06, 28.31], [0.31, 9.46, 28.36], [3.71, 9.18, 26.7], [1.2, 6.88, 27.0], [3.08, 6.3, 26.9], [1.66, 8.96, 26.75], [4.1, 3.84, 44.29], [0.5, 1.41, 44.29], [3.95, 1.79, 44.2], [0.65, 4.23, 44.19], [1.4, 3.87, 42.82], [3.2, 6.3, 42.82], [1.68, 2.17, 42.8], [2.92, 4.6, 42.8], [0.66, 4.24, 41.42], [3.94, 1.8, 41.43], [0.53, 1.46, 41.19], [4.07, 3.9, 41.19], [1.37, 3.9, 39.52], [3.22, 1.47, 39.53], [1.23, 1.81, 39.29], [3.36, 4.23, 39.3], [4.12, 3.86, 37.93], [0.47, 6.3, 37.93], [4.37, 2.16, 37.93], [0.21, 4.61, 37.93], [3.36, 4.23, 36.56], [1.23, 1.81, 36.56], [3.23, 1.47, 36.33], [1.37, 3.9, 36.33], [4.07, 3.9, 34.66], [0.52, 1.47, 34.66], [3.94, 1.81, 34.43], [0.65, 4.23, 34.43], [1.41, 3.86, 33.06], [3.18, 6.3, 33.06], [1.66, 2.16, 33.06], [2.92, 4.61, 33.06], [0.65, 4.23, 31.69], [3.94, 1.81, 31.7], [0.53, 1.47, 31.43], [4.07, 3.87, 31.46], [1.34, 3.98, 29.78], [3.23, 1.53, 29.71], [1.23, 1.92, 29.52], [3.38, 4.19, 29.52], [4.1, 3.83, 28.11], [0.43, 6.32, 28.28], [4.43, 2.16, 28.05], [0.18, 4.63, 28.13], [3.27, 4.17, 26.75], [1.3, 1.54, 26.74], [3.37, 1.51, 26.31], [1.29, 3.62, 26.72]], "largest_force_eV_per_A": 0.034}, "notes_on_the_results": {"known_limit": "An outer plane is only partly filled on YScO₃(110) (which keeps O₂ of a plane of YO₃). Such a face's bare levels may be far from a real surface's, and so may the line-up where the crystals hardly bond. The comparison with measurements didn't count these among its partly filled polar planes. Where a line on other endings gives only their values, their warnings weren't printed. Such an ending may have a field, charge in its bands, next to no gap or rearranged atoms, as about half of those in a test of junctions did."}, "run_times": ["structure search with the learned potential PET-MAD and D3 (176 atoms): 376 s on 16 vCPUs (AMD EPYC).", "r²SCAN+rVV10 potentials and edges of a bulk crystal in our DFT code, 2 runs (12 to 20 atoms): 13 to 14 s each on 16 vCPUs (AMD EPYC, Intel Xeon).", "HSE06 band edges of a bulk crystal in our DFT code (20 atoms): 14 s on 60 vCPUs (AMD EPYC).", "HSE06 band edges of a bulk crystal in our DFT code (12 atoms): 14 s on 16 vCPUs (AMD EPYC).", "r²SCAN+rVV10 relaxation of a slab in our DFT code, 5 runs (80 to 176 atoms): 51 to 680 s each on 16 vCPUs (AMD EPYC).", "r²SCAN+rVV10 single point of a slab in our DFT code, 5 runs (80 to 176 atoms): 24 to 131 s each on 16 vCPUs (AMD EPYC)."]}